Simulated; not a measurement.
{"formula": "FrVP2S7", "space_group": "C2", "property": "relaxed structure and formation energy", "method": {"name": "r²SCAN+rVV10", "program": "dft", "known_error": "On compounds with a large volume per atom in our tests, it missed measured formation enthalpies by 0.06 eV per atom and volumes by 1.7% on average."}, "notes": ["DFT took every step of the relaxation. No distortion of lower symmetry was looked for, except any that an order of spins or orbitals brings, so the crystal may be unstable against one.", "The values with spin–orbit coupling rest on a further run, with no atom moved and the spins started along c. All the others leave it out.", "The hull is built from a list of measured and predicted phases of these elements, in the same method. Most of those were relaxed by a learned potential and then loosely by DFT, which in a few left the potential's cell as it was.", "A label such as S1 counts that element's sites, in the structure's order.", "Our list of phases has no other structure of this formula, so none was compared.", "Nearly all the compounds of Fr from which the hull is built are copies of like elements' compounds, so a missing competing phase is likelier than usual.", "Francium has no stable isotope, so this crystal is radioactive.", "Its gap is called direct or indirect in the zone of the magnetic cell, which is twice as large as the crystal's primitive cell and folds its bands.", "Without a U, the gap in r²SCAN+rVV10 of a compound with moments on an open d shell can be several times too narrow.", "r²SCAN+rVV10 can choose the wrong magnetic order, or give one to a crystal that really has none."], "structure": {"cell": {"a": 8.63, "b": 9.533, "c": 6.839, "beta": 97.97}, "sites": [["Fr", "2a", 0, 0, 0], ["V", "2b", 0, 0.3954, 0.5], ["P", "4c", 0.1968, 0.7532, 0.5808], ["S", "2b", 0, 0.8895, 0.5], ["S", "4c", 0.1276, 0.581, 0.7155], ["S", "4c", 0.1585, 0.3699, 0.2273], ["S", "4c", 0.1924, 0.2325, 0.6612]], "relaxed_in": "r²SCAN+rVV10", "before_relaxation": {"source": "a guess, made by putting other elements into another crystal's structure, with its cell estimated from like compounds, by learned potentials and a fit to DFT's volumes", "space_group": "C2", "cell": {"a": 8.679, "b": 9.751, "c": 7.143, "beta": 97.41}, "sites": [["Fr", "2a", 0, 0, 0], ["V", "2b", 0, 0.3808, 0.5], ["P", "4c", 0.1982, 0.7347, 0.5754], ["S", "2b", 0, 0.8657, 0.5], ["S", "4c", 0.1363, 0.5618, 0.7027], ["S", "4c", 0.1633, 0.3527, 0.24], ["S", "4c", 0.1881, 0.2177, 0.6559]]}}, "values": {"formation_energy_eV_per_atom": -0.775, "energy_above_hull_meV_per_atom": 0, "band_gap_eV": 0.85, "gap_is_direct": false, "least_direct_gap_eV": 0.86, "density_g_per_cm3": 3.34, "volume_Å3_per_atom": 25.33, "magnetic_order": "antiferromagnetic", "kind_of_order_is_decided_in_this_method": true, "net_moment_μB_per_formula_unit": 0.0, "formation_energy_with_spin_orbit_eV_per_atom": -0.775, "band_gap_with_spin_orbit_eV": 0.85, "dimensions_of_bonding": 3, "is_polar": true, "nearest_neighbours_Å": {"P–S": 2.01, "V–S": 2.42, "Fr–S": 3.58}, "neighbours": {"Fr": "12 S at 3.58 to 4.15 Å [2 more S at 4.64 Å]", "V": "6 S (2 at 2.42, 2 at 2.46 and 2 at 2.47 Å) [VS₆ octahedron, angles 82 to 106°]", "P": "4 S at 2.01 to 2.15 Å", "S1": "2 P at 2.15 Å (106° apart) and 2 Fr at 3.58 Å", "S2": "1 P at 2.01 Å, 1 V at 2.46 Å (P–S–V 117°) and 1 Fr at 3.60 Å", "S3 and S4": "1 P at 2.02 to 2.03 Å, 1 V at 2.42 to 2.47 Å (P–S–V 85 to 86°) and 2 Fr at 3.73 to 4.15 Å"}, "shortest_distances_of_other_pairs_Å": {"Fr–P": 4.24}, "lowest_mixture_of_other_formulas": [{"formula": "VPS4", "space_group": "C2/m", "share_of_atoms": 0.545, "formation_energy_eV_per_atom": -0.672, "structure_is_by_analogy": true}, {"formula": "Fr2P2S6", "space_group": "Immm", "share_of_atoms": 0.455, "formation_energy_eV_per_atom": -0.819, "structure_is_by_analogy": true}], "energy_above_that_mixture_meV_per_atom": -35}, "notes_on_the_results": {"notes": ["Through its 6 S, V shares edges with 2 P, and corners with 2 P. Through its 4 S, P shares an edge with 1 V, and corners with 1 V and 1 P (P–S–P 106°). That count leaves out Fr.", "The formation energy is relative to bcc Fr (a calculated form, as the solid has never been made), bcc V, black P (measured enthalpies usually start from red P or else from white P, which lies higher) and orthorhombic S₈.", "The relaxed crystal is itself among the listed phases, one built by analogy with a form of CsVP₂S₇."]}, "run_times": {"relaxation_and_ground_state": ["r²SCAN+rVV10 single point, 2 runs (11 atoms): 32 s (75 k-points, light settings) and 99 s (32 k-points, spin-polarised) on 4 vCPUs (Intel Xeon).", "r²SCAN+rVV10 single point, 15 runs (spin-polarised): from 10 s (11 atoms, 96 k-points, light settings) to 60 s (22 atoms, 48 k-points, light settings) on 16 vCPUs, summing to 6.5 min.", "r²SCAN+rVV10 relaxation (11 atoms, 60 k-points, spin-polarised, 7 steps): 2.8 min on 16 vCPUs (Intel Xeon).", "r²SCAN+rVV10 single point with band energies, 3 runs (22 atoms, spin-polarised): from 35 s (72 k-points, bands at 10 k-points) to 75 s (72 k-points, bands at 95 k-points) on 16 vCPUs, summing to 2.6 min.", "r²SCAN+rVV10+SOC single point with band energies (22 atoms, 24 k-points, bands at 13 k-points): 3.0 min on 16 vCPUs (AMD EPYC).", "Together these used 4.2 vCPU-hours."]}}